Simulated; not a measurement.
{"step": "TiBr2* + H* → TiBr* + HBr*", "face": "C49-TiSi₂(021)", "method": "r²SCAN+rVV10 single points in two plane-wave PAW programs, our DFT code and VASP 6.6.1 (at 600 eV, mostly on its GW or hard potentials, with real-space projectors and from a rough start in RPBE), on a saddle and the minima on its two sides, as rev-vdW-DF2 made them from a learned potential's path. They share the slab of 90 atoms, the k-mesh and the smearing. Both values are without spin, so that they can be compared. rev-vdW-DF2 found no moment at the saddle, though r²SCAN may have a lower, magnetic state. The minima needn't be the lowest states of the reactants and products, and a star marks what is adsorbed. This tests the programs, and says nothing of the functional's own error.", "bonded": {"before": "Ti to 3 Si and 2 Ti; Br to 1 Ti; H to 1 Si and 1 Ti", "top": "Ti to 4 Si and 2 Ti", "after": "Ti to 4 Si and 2 Ti"}, "top_above_the_minimum_before_it_eV": {"our DFT code": 1.196, "VASP": 1.189, "difference": "0.007 eV, 0.6% of their mean size"}, "top_above_the_minimum_after_it_eV": {"our DFT code": 0.057, "VASP": 0.058, "difference": "0.001 eV, of values near zero"}, "run_times": ["r²SCAN+rVV10 single point on a slab in our DFT code, with a search for lower electronic states, 3 runs (94 atoms): 115 to 361 s each on 16 vCPUs (AMD EPYC, Intel Xeon)."]}